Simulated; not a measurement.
{"series": "Reactions with SiCl4 in the gas: exchange of ligands, by its Si–Cl, at a precursor's CH2CHCH2", "what_changes": "the precursor, which may be a fragment of one or the product of its earlier exchanges, and may never have been made", "about": "These values are gathered from the members' own records, and the series may have further members that aren't given here. A pair of members is compared in the methods that have both. The methods disagree on it if two put it in opposite orders, each by more than any stated margin, and it's otherwise too close to tell if one is within that margin. Signs are counted likewise. A percentage is null where the mean size is within the margin. Agreement between methods doesn't show that they're right.", "quantities": [{"quantity": "the reaction's enthalpy at 298 K, in kJ/mol", "methods_and_checks": ["Single points in def2-TZVPD in PySCF, on ωB97X-D3(BJ) structures (or in a few cases ωB97X-V's) that the learned potential OrbMol-v2 proposed, with harmonic thermal terms. Each is one reaction of free molecules in the gas, which was listed by rule, and the pair may react faster in another way. Against measurements on small molecules, ωB97M-V missed three of our five marks. Its reaction enthalpies are off by 7 kJ/mol on average (8%) in 27 cases with no transition metal, which passed, and by 20 (24%) in 14 with one, which missed. Its 16 rates of abstraction are off threefold on average, which passed. Its 12 other rates are off twentyfold, and their changes between like cases by 106%, which missed. The worst are its only two of transition metals: Ti(NMe2)4 with NH3 is ten million times too slow, for no known reason, and Fe(CO)4 with H2, which changes spin, 20,000 times too fast. Its 20 activation energies are off by 7 kJ/mol (42%), which missed. In that order CCSD(T), which lacks that Ti case, is off by 6%, 16%, elevenfold, eightfold and 21%. Four more cases have no calculated rate. Nearly all the rates are of silanes and germanes, and none is of Mo, W, Ru, Rh or Ir, nor of an exchange between centres, a silylation, an addition to an oxo or a transfer of O."], "members": [{"member": "Co(CH2CHCH2)(CO)3 + SiCl4 → CoCl(CO)3 + SiCl3CH2CHCH2 (CoCl(CO)3 as a triplet)", "note": "Its own record has doubts.", "ωB97M-V": -14.8, "PW6B95-D3(BJ)": -5.1, "PBE0-D3(BJ)": 2.8, "r²SCAN-D4": 65.8}, {"member": "Mo(CH2CHCH2)Cp(CO)2 + SiCl4 → MoCpCl(CO)2 + SiCl3CH2CHCH2 (Cp is cyclopentadienyl, C5H5)", "note": "Its own record has doubts.", "ωB97M-V": 82.7, "PW6B95-D3(BJ)": 89.6, "PBE0-D3(BJ)": 92.7, "r²SCAN-D4": 89.4}, {"member": "Ni(CH2CHCH2)Cp + SiCl4 → NiCpCl + SiCl3CH2CHCH2 (Cp is cyclopentadienyl, C5H5) (NiCpCl as a triplet)", "note": "Its own record has doubts.", "ωB97M-V": -7.1, "PW6B95-D3(BJ)": -6.0, "PBE0-D3(BJ)": -9.0, "r²SCAN-D4": 35.9}, {"member": "Rh(CH2CHCH2)3 + SiCl4 → Rh(CH2CHCH2)2Cl + SiCl3CH2CHCH2", "note": "Its own record has doubts.", "ωB97M-V": 25.3, "PW6B95-D3(BJ)": 24.2, "PBE0-D3(BJ)": 25.4, "r²SCAN-D4": 32.0}], "agreement": {"margin": 4.0, "all methods": {"on_each_member's_sign": {"agree": 2, "disagree": 2}, "on_each_pair's_order": {"agree": 3, "disagree": 2, "too_close_to_tell": 1}}, "PW6B95-D3(BJ) against ωB97M-V": {"on_each_member's_sign": {"agree": 4, "disagree": 0}, "on_each_pair's_order": {"agree": 5, "disagree": 0, "too_close_to_tell": 1}, "mean_difference": 4.15, "mean_absolute_difference_as_percent_of_the_mean_size": 14.5, "mean_absolute_difference_in_changes_between_members_as_percent_of_their_mean_size": 11.8}, "PBE0-D3(BJ) against ωB97M-V": {"on_each_member's_sign": {"agree": 3, "disagree": 0, "too_close_to_tell": 1}, "on_each_pair's_order": {"agree": 5, "disagree": 1}, "mean_difference": 6.45, "mean_absolute_difference_as_percent_of_the_mean_size": 22.8, "mean_absolute_difference_in_changes_between_members_as_percent_of_their_mean_size": 21.1}, "r²SCAN-D4 against ωB97M-V": {"on_each_member's_sign": {"agree": 2, "disagree": 2}, "on_each_pair's_order": {"agree": 3, "disagree": 2, "too_close_to_tell": 1}, "mean_difference": 34.2, "mean_absolute_difference_as_percent_of_the_mean_size": 105.5, "mean_absolute_difference_in_changes_between_members_as_percent_of_their_mean_size": 79.4}}}, {"quantity": "the enthalpy of the fastest path's highest saddle over the free reactants at 298 K, in kJ/mol", "methods_and_checks": ["Single points in def2-TZVPD in PySCF, on ωB97X-D3(BJ) structures (or in a few cases ωB97X-V's) that the learned potential OrbMol-v2 proposed, with harmonic thermal terms. Each is one reaction of free molecules in the gas, which was listed by rule, and the pair may react faster in another way. Against measurements on small molecules, ωB97M-V missed three of our five marks. Its reaction enthalpies are off by 7 kJ/mol on average (8%) in 27 cases with no transition metal, which passed, and by 20 (24%) in 14 with one, which missed. Its 16 rates of abstraction are off threefold on average, which passed. Its 12 other rates are off twentyfold, and their changes between like cases by 106%, which missed. The worst are its only two of transition metals: Ti(NMe2)4 with NH3 is ten million times too slow, for no known reason, and Fe(CO)4 with H2, which changes spin, 20,000 times too fast. Its 20 activation energies are off by 7 kJ/mol (42%), which missed. In that order CCSD(T), which lacks that Ti case, is off by 6%, 16%, elevenfold, eightfold and 21%. Four more cases have no calculated rate. Nearly all the rates are of silanes and germanes, and none is of Mo, W, Ru, Rh or Ir, nor of an exchange between centres, a silylation, an addition to an oxo or a transfer of O."], "members": [{"member": "Co(CH2CHCH2)(CO)3 + SiCl4 → CoCl(CO)3 + SiCl3CH2CHCH2 (CoCl(CO)3 as a triplet)", "note": "Its own record has doubts.", "ωB97M-V": 129.7, "PW6B95-D3(BJ)": 125.1, "PBE0-D3(BJ)": 135.2, "r²SCAN-D4": 194.1}, {"member": "Mo(CH2CHCH2)Cp(CO)2 + SiCl4 → MoCpCl(CO)2 + SiCl3CH2CHCH2 (Cp is cyclopentadienyl, C5H5)", "note": "Its own record has doubts.", "ωB97M-V": 159.9, "PW6B95-D3(BJ)": 162.1, "PBE0-D3(BJ)": 159.9, "r²SCAN-D4": 164.5}, {"member": "Ni(CH2CHCH2)Cp + SiCl4 → NiCpCl + SiCl3CH2CHCH2 (Cp is cyclopentadienyl, C5H5) (NiCpCl as a triplet)", "note": "Its own record has doubts.", "ωB97M-V": 112.6, "PW6B95-D3(BJ)": 104.1, "PBE0-D3(BJ)": 101.8, "r²SCAN-D4": 140.0}, {"member": "Rh(CH2CHCH2)3 + SiCl4 → Rh(CH2CHCH2)2Cl + SiCl3CH2CHCH2", "note": "Its own record has doubts.", "ωB97M-V": 105.7, "PW6B95-D3(BJ)": 97.4, "PBE0-D3(BJ)": 98.3, "r²SCAN-D4": 102.7}], "agreement": {"margin": 4.0, "all methods": {"on_each_member's_sign": {"agree": 4, "disagree": 0}, "on_each_pair's_order": {"agree": 4, "disagree": 1, "too_close_to_tell": 1}}, "PW6B95-D3(BJ) against ωB97M-V": {"on_each_member's_sign": {"agree": 4, "disagree": 0}, "on_each_pair's_order": {"agree": 6, "disagree": 0}, "mean_difference": -4.8, "mean_absolute_difference_as_percent_of_the_mean_size": 4.6, "mean_absolute_difference_in_changes_between_members_as_percent_of_their_mean_size": 19.9}, "PBE0-D3(BJ) against ωB97M-V": {"on_each_member's_sign": {"agree": 4, "disagree": 0}, "on_each_pair's_order": {"agree": 5, "disagree": 0, "too_close_to_tell": 1}, "mean_difference": -3.18, "mean_absolute_difference_as_percent_of_the_mean_size": 4.7, "mean_absolute_difference_in_changes_between_members_as_percent_of_their_mean_size": 31.3}, "r²SCAN-D4 against ωB97M-V": {"on_each_member's_sign": {"agree": 4, "disagree": 0}, "on_each_pair's_order": {"agree": 5, "disagree": 1}, "mean_difference": 23.4, "mean_absolute_difference_as_percent_of_the_mean_size": 19.6, "mean_absolute_difference_in_changes_between_members_as_percent_of_their_mean_size": 125.2}}}]}